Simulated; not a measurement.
{"formula": "La12Ir6In", "space_group": "Im-3", "property": "plasma frequency and Fermi velocity", "method": {"name": "r²SCAN", "program": "The DFT code and BoltzTraP2 26.3.1", "known_error": "In our tests on 28 metals, its plasma frequencies missed the measured ones by 13% in the median and were mostly too high, most of all in the magnets Fe and FeSn, at 1.7 and 2.6 times the measured."}, "notes": ["BoltzTraP2 interpolated the bands from 396 irreducible k-points. The sums over the Fermi surface are at 300 K, without spin–orbit coupling. The plasma frequency is Drude's, unscreened. All electrons are taken to have one mean free path λ, which isn't calculated. Correlations that make electrons heavier are left out."], "values": {"plasma_frequency_eV": 1.87, "rms_fermi_velocity_1e5_m_per_s": 2.34, "resistivity_times_mean_free_path_1e-16_ohm_m2": 37.0}, "structure": {"cell": {"a": 10.447}, "sites": [["La", "24g", 0, 0.187, 0.3115], ["Ir", "12e", 0.131, 0, 0.5], ["In", "2a", 0, 0, 0]], "relaxed_in": "r²SCAN", "starting_structure": "a guess, made by putting other elements into a known structure and scaling its cell"}, "ground_state": {"method": "r²SCAN", "program": "dft", "energy_above_hull_meV_per_atom": 63, "magnetic_order": "none"}, "notes_on_the_results": {"notes": ["On their own k-mesh, these sums have 0.73 states per eV and atom at the Fermi level."]}, "run_times": {"this_property": ["r²SCAN single point with band energies, 7 runs (19 atoms, 5×5×5 k-mesh): from 13 s (bands at 11 k-points) to 2.6 min (bands at 320 k-points) on 16 vCPUs (Intel Xeon), summing to 9.6 min.", "BoltzTraP2, band interpolation and Boltzmann transport, 4 runs (19 atoms): from 3 s (11 bands, 11 irreducible k-points) to 9 s (13 bands, 396 irreducible k-points) on 4 vCPUs (AMD EPYC), summing to 19 s.", "Together these used 2.6 vCPU-hours."]}}